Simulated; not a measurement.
{"subject": "a clean grain boundary", "material": "Al3Sc (L12)", "boundary": "Σ3 (111)[1-10] symmetric tilt boundary", "method": "Plane-wave PAW DFT in our DFT code, at 0 K, without vibrations or spin–orbit coupling. The cell is a periodic bicrystal of 40 atoms, with two equivalent boundaries about 12 Å apart. r²SCAN relaxed its atoms (to 0.01 eV/Å, from a shaken start in place of the program's test for saddles) and its third vector, with the other two held at r²SCAN's bulk lattice. The boundary's energy is the bicrystal's excess over the perfect crystal, on the same k-points in the plane. The work of separation is the energy to part one boundary into two faces in the same repeat, so it has no plastic work and no larger reconstruction. The faces are as the cut leaves them, and may keep part of the boundary. r²SCAN relaxed the faces on a coarser mesh, and their energy is on the bicrystal's. The values in PBEsol and RPBE are single points on r²SCAN's structures, scaled evenly to each method's own bulk volume. The bicrystal's mesh has 150 k-points, a Gaussian smearing of 0.15 eV is extrapolated to none, and the smooth cutoff's middle is 450 eV in r²SCAN, 450 eV in PBEsol and 450 eV in RPBE. The search for lower electronic states was on for these energies.", "search": "Potentials only proposed the structures. 1,182 trials, many with annealing, varied the grains' slide and the boundary's number of atoms, in repeats of up to 2 coincidence cells, at the crystal's own composition. Most ran on the learned potential NEP89, and the learned potential PET-MAD ranked the best. The first two searches, which were independent, ended on the same energy. No other form came close on the potential, and r²SCAN relaxed this one. The cut is the weakest that the potential found among 25 flat and wavy ones, with the two weakest compared in r²SCAN.", "lab_check": "Our energies of conducting compounds' boundaries have no lab check, as we found no usable measurement.", "our_tests": "These are of samples from all our crystals. Of 62 boundaries searched again, about three times as long and from other seeds, 4 fell by 3 to 5% in energy and no other by over 1%. In 30, grains 1.7 times as thick changed the energy by 1.3% on average (at most 6.5%), and the excess volume by 0.03 Å (10% of its mean). Relaxing 13 again, with no symmetry and the program's own tolerances and test for saddles, left 12 within 0.5%, while one grain of the other transformed. On six, VASP's r²SCAN was within 3% of our DFT code's in the work of separation, and in the energy within 4%, or 0.003 J/m² for a twin of 0.02.", "doubts": ["Its work of separation is an upper bound, as a larger repeat or a further search may find a weaker cut.", "Some of these results are doubtful; see the notes after them."], "geometry": {"relation": "The upper grain is the lower one turned by 180° about the boundary's normal.", "disorientation_deg": 60.0, "lower_grain's_directions": {"x": "[1-10]", "y": "[11-2]"}, "r²SCAN_lattice_constants_A": [4.087, 4.087, 4.087], "in_series": ["symmetric tilt about [1-10], at 109.5° (the tilt angle, which is 0° on (001))", "symmetric tilt about [11-2], at 180.0° (the tilt angle, which is 0° on (1-10))", "twist on (111), at 60.0° (the twist angle)", "the misorientation of the (111) twin, on other planes through [1-10], at 0.0° (the plane's inclination to (111))"]}, "boundary_energy_J_m2": {"r²SCAN": 0.066, "PBEsol": 0.074, "RPBE": 0.059}, "work_of_separation_J_m2": {"r²SCAN": 2.64, "PBEsol": 2.74, "RPBE": 2.15}, "agreement": "The methods agree on the sign of the boundary's energy, and span 23% of r²SCAN's value. The methods agree on the sign of the work of separation, and span 22% of r²SCAN's value.", "r²SCAN_form": {"about": "A bond joins unlike atoms within 3.61 Å, so any between like atoms go uncounted. An atom is disturbed if its nearest shells, of twelve or more atoms, lie, as a root mean square, over a tenth of the shortest bond from their places in either grain. A hole's radius is the distance from its middle to the nearest nucleus. Counts are for one boundary.", "excess_volume_A3_per_A2": -0.05, "repeat_in_coincidence_cells": 1, "repeat's_area_A2": 28.9, "the_boundary's_plane_is": "a mirror", "disturbed_atoms_per_nm2": 13.8, "net_bonds_missing_per_nm2": 0.0, "bonds_cut_in_separation_per_nm2": 20.7, "shortest_distances_A": {"bicrystal": {"Al–Al": 2.74, "Al–Sc": 2.88, "Sc–Sc": 4.07}, "bulk": {"Al–Al": 2.89, "Al–Sc": 2.89, "Sc–Sc": 4.09}}, "roomiest_hole's_radius_A": {"bicrystal": 2.04, "bulk": 2.04}}, "r²SCAN_sites": {"about": "The 2 most disturbed of the boundary's unlike sites, and then the bulk's.", "columns": ["element", "height_over_the_boundary_A", "in_each_repeat", "bonds", "shortest_bond_A", "mean_bond_A", "voronoi_volume_A3", "bader_charge_e"], "rows": [["Al", 0.0, 3, 4, 2.89, 2.9, 16.9, -0.51], ["Sc", 0.0, 1, 12, 2.88, 2.88, 17.0, 1.28], ["Sc", "bulk", null, 12, 2.89, 2.89, 17.1, 1.26], ["Al", "bulk", null, 4, 2.89, 2.89, 17.1, -0.42]]}, "r²SCAN_structure": {"about": "The relaxed bicrystal, in Cartesian Å. One boundary lies at z = 11.75, and the other at about 0.", "cell": [[5.779, 0.0, 0.0], [2.89, 5.005, 0.0], [0.0, 0.0, 23.491]], "atoms": ["Al 2.89 3.25 0.00", "Al 4.26 0.88 0.00", "Al 1.52 0.88 0.00", "Sc 5.78 3.34 0.00", "Sc 0.00 0.00 2.33", "Al 7.22 2.50 2.34", "Al 5.78 5.00 2.34", "Al 4.34 2.50 2.34", "Sc 2.89 1.67 4.68", "Al 7.23 4.17 4.69", "Al 5.78 1.67 4.69", "Al 4.33 4.17 4.69", "Al 4.34 0.83 7.05", "Al 1.44 0.83 7.05", "Al 2.89 3.34 7.05", "Sc 5.78 3.34 7.06", "Al 2.89 0.00 9.40", "Al 1.45 2.50 9.40", "Al 4.33 2.50 9.40", "Sc 0.00 0.00 9.42", "Al 5.78 1.75 11.75", "Al 4.41 4.13 11.75", "Al 7.15 4.13 11.75", "Sc 2.89 1.67 11.75", "Sc 0.00 0.00 14.07", "Al 1.45 2.50 14.09", "Al 2.89 0.00 14.09", "Al 4.33 2.50 14.09", "Sc 5.78 3.34 16.43", "Al 1.44 0.83 16.44", "Al 2.89 3.34 16.44", "Al 4.34 0.83 16.44", "Al 4.33 4.17 18.80", "Al 7.23 4.17 18.80", "Al 5.78 1.67 18.80", "Sc 2.89 1.67 18.81", "Al 5.78 5.00 21.15", "Al 7.22 2.50 21.15", "Al 4.34 2.50 21.15", "Sc 0.00 0.00 21.17"]}, "notes_on_the_results": {"doubts": ["So small an energy is sensitive to the k-points. "]}, "run_times": ["search for the boundary's low forms, on the learned potential NEP89 (in LAMMPS) and the learned potential PET-MAD, 2 runs: 298 to 320 s each on 16 vCPUs (AMD EPYC, Intel Xeon).", "r²SCAN relaxation of the bulk, in our DFT code (4 atoms): 14 s on 16 vCPUs (AMD EPYC).", "r²SCAN relaxation of one form of the boundary, with single points of it and of the perfect crystal, in our DFT code (40 atoms): 53 s on 16 vCPUs (AMD EPYC).", "r²SCAN single points of the bicrystal and the perfect crystal, in our DFT code (40 atoms): 78 s on 16 vCPUs (AMD EPYC).", "search for the weakest cut, on the learned potential PET-MAD (40 atoms): 51 s on 16 vCPUs (AMD EPYC).", "r²SCAN relaxation and single point of the cleaved cell, in our DFT code, 2 runs (40 atoms): 101 to 112 s each on 16 vCPUs (AMD EPYC).", "PBEsol relaxation of the bulk, in our DFT code (4 atoms): 10 s on 16 vCPUs (AMD EPYC).", "PBEsol single points of the bicrystal and the perfect crystal, in our DFT code (40 atoms): 43 s on 16 vCPUs (AMD EPYC).", "PBEsol single point of the cleaved cell, in our DFT code (40 atoms): 40 s on 16 vCPUs (AMD EPYC).", "RPBE relaxation of the bulk, in our DFT code (4 atoms): 14 s on 16 vCPUs (AMD EPYC).", "RPBE single points of the bicrystal and the perfect crystal, in our DFT code (40 atoms): 42 s on 16 vCPUs (AMD EPYC).", "RPBE single point of the cleaved cell, in our DFT code (40 atoms): 41 s on 16 vCPUs (AMD EPYC)."]}